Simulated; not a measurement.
{"formula": "EuBeH4", "space_group": "Pnma", "property": "effective masses", "method": {"name": "r²SCAN without spin–orbit coupling or phonons, as the bare bands' conductivity masses, averaged over each edge's carriers at 300 K", "program": "The DFT code and BoltzTraP2 26.3.1", "known_error": "We have no test on magnets or on bands as narrow as its holes', whose masses depend strongly on the functional, and whose real carriers often hop as small polarons."}, "notes": ["A carrier's mass is the harmonic mean over directions.", "The distance to the next band is the least at one k-point, among the states within 0.1 eV of the edge.", "A density-of-states mass is that of one band with both spins which would hold as many carriers.", "Spin–orbit coupling on its heavy atoms can change the masses markedly.", "Spin–orbit coupling splits a degenerate valence top, and can make the holes' density-of-states mass lighter.", "The moments are held in their order, which a real crystal may have lost at 300 K. Another order, even of nearly the same energy, can halve or double a heavy mass.", "r²SCAN puts europium's filled 4f states too high, so the holes here may be theirs where a real crystal's aren't.", "Coordinates of k are in the reciprocal axes of the conventional cell.", "The remaining notes are on the crystal's structure and ground state.", "r²SCAN can make the volume of a compound of divalent Eu 5% too small.", "r²SCAN puts europium's filled 4f states too high, so the real gap may be much wider than r²SCAN's.", "r²SCAN can choose the wrong magnetic order, or give one to a crystal that really has none."], "caution": "Some of these results are doubtful; see the notes after them.", "values": {"electron_mass_mₑ": 1.1, "electron_masses_by_direction_mₑ": {"along b": 0.99, "along c": 1.1, "along a": 1.3}, "electron_density_of_states_mass_mₑ": 1.3, "effective_density_of_conduction_states_at_300_K_per_cm3": 3.9e+19, "conduction_bottom_at": "near k = (0, 0, 0.22)", "distance_to_the_next_conduction_band_of_its_spin_eV": 0.0, "distance_to_the_conduction_bottom_of_the_other_spin_eV": 0.28, "hole_mass_mₑ": 17, "hole_masses_by_direction_mₑ": {"along b": 16, "along c": 17, "along a": 20}, "hole_density_of_states_mass_mₑ": 17, "effective_density_of_valence_states_at_300_K_per_cm3": 1.7e+21, "valence_top_at": "zone-boundary point k = (0.5, 0, 0)", "distance_to_the_next_valence_band_of_its_spin_eV": 0.0, "distance_to_the_valence_top_of_the_other_spin_eV": "over 3"}, "structure": {"cell": {"a": 8.014, "b": 4.628, "c": 6.314}, "sites": [["Eu", "4c", 0.1873, 0.25, 0.1559], ["Be", "4c", 0.0545, 0.25, 0.6925], ["H", "4c", 0.1843, 0.25, 0.5364], ["H", "4c", 0.3821, 0.25, 0.8646], ["H", "8d", 0.0827, 0.0042, 0.8268]], "relaxed_in": "r²SCAN", "starting_structure": "a guess, made by putting other elements into another crystal's structure, and relaxing or resizing it with learned potentials"}, "ground_state": {"method": "r²SCAN", "program": "dft", "energy_above_hull_meV_per_atom": 0, "magnetic_order": "ferromagnetic"}, "notes_on_the_results": {"notes": ["The valence band comes within 0.02 eV of its top at a point near k = (0, 0, 0.22) too.", "Holes, whose edge lies at the zone-boundary point k = (0.5, 0, 0): 15.6 mₑ along b, 17.2 along c and 19.6 along a, with a harmonic mean of 17.3. Their band comes within 0.02 eV of that edge at a point near k = (0, 0, 0.22), where the gap counts as direct. Their density-of-states mass, that of one band with both spins which would hold as many carriers as all their valleys do, is 16.6 mₑ. Two bands of one spin meet at the edge, to within 5 meV. The other spin's edge lies about 3.28 eV lower.", "The gap of these bands, 0.42 eV, is well under HSE06's, 1.87, so their edges may be other states than the real ones, or have other shapes."]}, "run_times": {"this_property": ["r²SCAN single point with band energies, 7 runs (24 atoms, 160 k-points, spin-polarised): from 13 s (bands at 144 k-points) to 47 s (bands at 320 k-points) on 16 vCPUs, summing to 2.8 min.", "BoltzTraP2, band interpolation and Boltzmann transport (24 atoms, 31 bands, 689 irreducible k-points): 47 s on 4 vCPUs (AMD EPYC).", "Together these used 48 vCPU-minutes."]}}